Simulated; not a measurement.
{"property": "nucleation of a metal on a surface: a small cluster, flat against heaped", "metal": "Ag", "atoms": 5, "substrate": "monolayer h-BN", "series": ["Ag clusters on monolayer h-BN, by the number of atoms", "Clusters of 5 atoms on monolayer h-BN, by the metal", "Clusters of 5 Ag atoms, by the substrate"], "slab": "It's one free-standing layer. Its cell has 50 atoms.", "method": "Plane-wave PAW DFT, with a dipole correction, a 2×2 k-mesh and 0.03 eV of Gaussian smearing, from which the energies are extrapolated to none. r²SCAN+rVV10 (cutoff 510 eV) chose the structures. PBEsol (510 eV) and rev-vdW-DF2 (510 eV) relaxed those again wherever they give a value, with no wider search. Each of these has its own lattice constant. In the DFT code each final energy had a search for lower electronic states with collinear spins, which doesn't try every magnetic order. There is no spin–orbit, zero-point or thermal term, and no vibrations were calculated. The free atom is in each method's lowest state, which needn't be the real atom's.", "search": "The learned potentials PET-MAD-S v1.6.0 and PET-OMat-S v1.0.0 (with D3) and a third one relaxed 470 random, grown and altered starts, and any that split or came within 4.3 Å of its periodic image was dropped. r²SCAN+rVV10 at 450 eV on a 1×1 k-mesh shifted off Γ began to relax 19 of their low structures, and went on with 8, of which 4 had the full settings. A potential also chose some of the relaxations' steps, but every structure here ends on DFT's own forces (at most 0.06 eV/Å, or 0.08 in the other relaxed methods).", "definitions": "A cluster is heaped if an atom sits on top of others, or stands over 1.2 Å above one and clearly further from the slab, so an upright one counts. Any other is called flat, and can be tilted, puckered or even three-dimensional. Either may be a saddle. One under which a bond of the slab has parted counts apart, as reacted. Reactions, alloying and defects weren't searched for. But for their difference, the energies are of the lower of flat and heaped, and a positive binding is a gain.", "known_errors": "This method missed our own marks against measurements. In r²SCAN+rVV10, dimers' binding on metals had a median error of 47% (0.09 eV; always guessing the measured median gives 34%), too strong in 6 of 14, with the right sign in 10 of 11 changes over 0.1 eV. Lone atoms' binding, nearly all on metals, had a median error of 26% (0.53 eV; always guessing the measured median gives 15%), too strong in 21 of 26, with the right sign in 48 of 62 changes over 0.1 eV. Whether the flat cluster of six is the lower gave the observed wetting in 50 of 59 pairs, and wrongly said 'wets' in 9 and 'does not wet' in 0, while guessing that metals alone are wetted gets 50. No nitride, silica or passivated face was among these. A search of twice the effort from another seed, on 25 random pairs of this sort, ended over 0.1 eV lower for 8 of 129 structures and as much higher for 1 (by at most 1.2 eV, or 11% of that one's binding against free atoms). It found 6 forms that the first hadn't, and missed 3. With a denser mesh (and a metal one layer thicker) or a wider sheet, the binding per atom of 12 clusters of four against free atoms moved by at most 0.09 eV (2%). Heaped less flat moved by at most 0.11 eV (10% of its mean size), but for one case whose new search missed the lowest heap, by 2.0 eV.", "doubts": ["Some of these results are doubtful; see the notes after them."], "energies_eV": {"heaped less flat, for the whole cluster (positive if flat is lower)": {"r²SCAN+rVV10": 0.29, "PBEsol": 0.07, "rev-vdW-DF2": 0.33}, "binding per atom, against lone adatoms": {"r²SCAN+rVV10": 1.29, "PBEsol": 1.39, "rev-vdW-DF2": 1.23}, "binding of the last atom, against a lone adatom": {"r²SCAN+rVV10": 1.7, "PBEsol": 1.54, "rev-vdW-DF2": 1.5}, "energy per atom over the bulk metal": {"r²SCAN+rVV10": 1.59, "PBEsol": 1.57, "rev-vdW-DF2": 1.35}, "binding per atom, against free atoms": {"r²SCAN+rVV10": 1.59, "PBEsol": 1.52, "rev-vdW-DF2": 1.42}, "binding against two clusters, of 3 and 2 atoms": {"r²SCAN+rVV10": 1.88, "PBEsol": 1.61, "rev-vdW-DF2": 1.62}}, "agreement_on_the_sign": {"heaped less flat, for the whole cluster (positive if flat is lower)": "all 3 methods agree", "binding per atom, against lone adatoms": "all 3 methods agree"}, "structures_in_r²SCAN+rVV10": {"surface_cell_ang": [[12.5, 0.0], [6.25, 10.82]], "flat": {"shape": "planar", "raised_atoms": 0, "distances_between_neighbours_ang": [2.65, 2.65, 2.67, 2.67, 2.71, 2.72, 2.72], "each_atom's_nearest_in_the_slab_ang": ["N 3.10, B 3.28, B 3.38", "B 3.24", "B 3.48", "N 3.28", "B 3.17, N 3.18, B 3.48, N 3.49"], "heights_over_the_clean_slab's_highest_atom_but_H_ang": [3.02, 3.11, 3.2, 3.08, 3.01], "largest_move_of_a_slab_atom_but_H_ang": 0.14, "bader_charge_e": 0.06, "atoms'_Hirshfeld_moments_muB": [0.1, 0.2, 0.2, 0.2, 0.1], "moment_of_the_cell_muB": 1.0, "highest_filled_and_lowest_empty_level_on_the_mesh_from_the_vacuum_eV": [-4.37, -3.74], "binding_within_the_cluster_lifted_off_and_frozen_eV": 6.97, "binding_of_that_frozen_cluster_to_the_slab_eV": 0.96, "distance_to_its_periodic_image_ang": 7.7, "atoms_from_its_middle_ang": ["Ag 2.21 1.72 -0.07", "Ag 1.74 -0.90 0.03", "Ag -0.31 0.90 0.12", "Ag -0.83 -1.76 0.00", "Ag -2.81 0.03 -0.07"], "nearest_slab_atoms_ang": ["N 2.44 2.18 -3.12", "B -2.56 -0.71 -3.14", "N -3.81 0.01 -3.09", "B 2.43 -0.71 -3.14", "B 1.18 1.45 -3.17", "N -0.06 -2.15 -3.17", "B -1.31 -2.88 -3.12", "B 3.69 1.45 -3.09", "N 1.19 0.01 -3.22", "N 2.43 -2.15 -3.10", "B -0.06 -0.71 -3.21", "B -3.81 1.46 -3.08", "B -1.31 1.45 -3.16", "N -1.31 0.01 -3.22", "N -0.06 2.18 -3.16", "B 2.44 3.62 -3.08", "N -2.56 -2.15 -3.13"]}, "heaped": {"shape": "three-dimensional", "raised_atoms": 2, "distances_between_neighbours_ang": [2.59, 2.73, 2.73, 2.75, 2.75, 2.75, 2.76, 2.76, 2.85], "each_atom's_nearest_in_the_slab_ang": ["B 3.44", "N 2.37", "B 3.85", "B 3.78", "N 4.96"], "heights_over_the_clean_slab's_highest_atom_but_H_ang": [3.37, 2.41, 3.67, 3.56, 4.99], "largest_move_of_a_slab_atom_but_H_ang": 0.1, "bader_charge_e": 0.0, "atoms'_Hirshfeld_moments_muB": [0.4, 0.1, 0.1, 0.1, 0.3], "moment_of_the_cell_muB": 1.0, "highest_filled_and_lowest_empty_level_on_the_mesh_from_the_vacuum_eV": [-3.99, -3.33], "binding_within_the_cluster_lifted_off_and_frozen_eV": 6.54, "binding_of_that_frozen_cluster_to_the_slab_eV": 1.09, "distance_to_its_periodic_image_ang": 8.0, "atoms_from_its_middle_ang": ["Ag 1.41 0.75 -0.23", "Ag -0.85 -0.50 -1.19", "Ag 1.11 -1.95 0.07", "Ag -1.00 2.01 -0.04", "Ag -0.67 -0.32 1.39"], "nearest_slab_atoms_ang": ["N -1.07 -0.64 -3.55", "B -1.07 0.82 -3.63", "B 0.19 -1.37 -3.62", "B -2.33 -1.37 -3.57", "N 0.18 1.53 -3.69", "N 1.43 -0.64 -3.69"]}}, "lone_adatom": {"binding_against_the_free_atom_eV": {"r²SCAN+rVV10": 0.29, "PBEsol": 0.13, "rev-vdW-DF2": 0.19}, "in_r²SCAN+rVV10": {"each_atom's_nearest_in_the_slab_ang": ["N 2.71, B 2.98, B 3.06"], "heights_over_the_clean_slab's_highest_atom_but_H_ang": [2.68], "largest_move_of_a_slab_atom_but_H_ang": 0.02, "bader_charge_e": 0.0, "atoms'_Hirshfeld_moments_muB": [0.8], "moment_of_the_cell_muB": 1.0, "highest_filled_and_lowest_empty_level_on_the_mesh_from_the_vacuum_eV": [-4.57, -3.28]}}, "free_atom's_unpaired_electrons": {"r²SCAN+rVV10": 1.0, "PBEsol": 1.0, "rev-vdW-DF2": 1.0, "HSE06+D3(BJ)": 1.0}, "bulk_metal_cohesive_energy_eV": {"r²SCAN+rVV10": 3.17, "PBEsol": 3.09, "rev-vdW-DF2": 2.77}, "clean_slab_in_r²SCAN+rVV10": {"band_edges_from_the_vacuum_on_a_3x3_mesh_through_Gamma_eV": [-6.04, -0.84]}, "other_runs": "Those of the lone adatom, the clean slab and the other references are in this pair's record of two atoms, and each smaller cluster's in its own.", "notes_on_the_results": {"doubts": ["The program questioned the state or energy of the flat cluster in r²SCAN+rVV10 (unconfirmed_state), the flat cluster in PBEsol (unconfirmed_state) and the flat cluster in rev-vdW-DF2 (unconfirmed_state)."]}, "run_times": ["relaxations with a learned potential, and not DFT, 5 runs (55 atoms): 1 to 14 s each on one shared H100.", "search for a cluster's structures on the learned potential PET-MAD-S v1.6.0 (55 atoms): 194 s on 8 vCPUs (AMD EPYC).", "search for a cluster's structures on the learned potential PET-OMat-S v1.0.0 (55 atoms): 174 s on 8 vCPUs (AMD EPYC).", "r²SCAN+rVV10 points of a first look at a cluster, in the DFT code, 7 runs (55 atoms): 60 to 81 s each on 8 vCPUs (AMD EPYC 9755).", "r²SCAN+rVV10 points of a first look at a cluster (first steps chosen on PET-MAD-S v1.6.0, corrected to them), in the DFT code, 6 runs (55 atoms): 63 to 110 s each on 8 vCPUs (AMD EPYC 9755).", "r²SCAN+rVV10 points of a first look at a cluster (first steps chosen on PET-OMat-S v1.0.0, corrected to them), in the DFT code, 6 runs (55 atoms): 66 to 137 s each on 8 vCPUs (AMD EPYC 9755).", "r²SCAN+rVV10 points that relax a cluster (first steps chosen on PET-OMat-S v1.0.0, corrected to them), in the DFT code, 2 runs (55 atoms): 68 to 178 s each on 8 vCPUs (AMD EPYC, AMD EPYC 9755).", "r²SCAN+rVV10 points that relax a cluster (first steps chosen on PET-MAD-S v1.6.0, corrected to them), in the DFT code, 2 runs (55 atoms): 58 to 103 s each on 8 vCPUs (AMD EPYC, AMD EPYC 9755).", "r²SCAN+rVV10 points that relax a cluster, in the DFT code (55 atoms): 67 s on 8 vCPUs (Intel Xeon).", "r²SCAN+rVV10 points that relax a cluster, with the search for lower states, in the DFT code, 2 runs (55 atoms): 114 to 285 s each on 16 vCPUs (AMD EPYC, Intel Xeon 6975P-C).", "r²SCAN+rVV10 points that relax a cluster, with the search for lower states (first steps chosen on PET-OMat-S v1.0.0, corrected to them), in the DFT code (55 atoms): 423 s on 16 vCPUs (Intel Xeon).", "r²SCAN+rVV10 points that relax a cluster, with the search for lower states (first steps chosen on PET-MAD-S v1.6.0, corrected to them), in the DFT code (55 atoms): 273 s on 16 vCPUs (Intel Xeon).", "PBEsol points that relax a cluster, with the search for lower states, in the DFT code, 2 runs (55 atoms): 179 to 207 s each on 16 vCPUs (Intel Xeon, Intel Xeon 6975P-C).", "rev-vdW-DF2 points that relax a cluster, with the search for lower states, in the DFT code, 2 runs (55 atoms): 126 to 465 s each on 16 vCPUs (Intel Xeon, Intel Xeon 6975P-C).", "r²SCAN+rVV10 single points of a cluster lifted off its slab, with the search for lower states, in the DFT code, 2 runs (5 atoms): 69 to 143 s each on 8 vCPUs (AMD EPYC, AMD EPYC 9755)."]}